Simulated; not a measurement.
{"formula": "Nb2Cr3B4", "space_group": "P2_1/c", "property": "magnetic ground state among collinear orders", "method": {"name": "r²SCAN", "program": "dft", "known_error": "On metals of V to Ni other than oxides and halides in our tests, it told rightly whether a magnet has a net moment or is an antiferromagnet in 82 of 96, made strong magnets' net moments 14% too large on average, and gave moments to 13 of 22 that have no magnetic order. Its competing phases and elements may have used any of our builds. Put on one zero, their energies agreed within 0.13 meV per atom in nine of ten, but about one magnetic run in fifty ended in another state."}, "values": {"magnetic_order": "none", "kind_of_order_is_decided_in_this_method": true, "net_moment_μB_per_formula_unit": 0.0}, "structure": {"cell": {"a": 5.775, "b": 5.789, "c": 5.633, "beta": 108.1}, "sites": [["Nb", "4e", 0.3051, 0.1716, 0.4237], ["Cr", "2a", 0, 0, 0], ["Cr", "4e", 0.2475, 0.6802, 0.2509], ["B", "4e", 0.0002, 0.6137, 0.884], ["B", "4e", 0.4264, 0.5358, 0.6217]], "relaxed_in": "r²SCAN", "starting_structure": "a guess, made by putting other elements into another crystal's structure, and relaxing or resizing it with learned potentials"}, "ground_state": {"method": "r²SCAN", "program": "dft", "energy_above_hull_meV_per_atom": 0}, "notes_on_the_results": {"notes": ["No lower state came from starting with parallel or opposed spins. The first, coarse run had moments, which died in the relaxation."]}}